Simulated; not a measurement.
{"formula": "RbRu2(P2O7)2", "space_group": "P-1", "property": "magnetic ground state among collinear orders", "method": {"name": "r²SCAN", "program": "dft", "known_error": "On insulators without a U in our tests, it told rightly whether a magnet has a net moment or is an antiferromagnet in 124 of 135, missed measured ordered moments by 0.4 μB on average, and gave an order to 9 of 22 that really have none. Its competing phases and elements may have used any of our builds. Put on one zero, their energies agreed within 0.13 meV per atom in nine of ten, but about one magnetic run in fifty ended in another state."}, "notes": ["The moments are spins alone, and a site's is that within a sphere whose radius is about 0.4 of its atom's shortest bond. That holds only a third to three quarters of a 4d or 5d ion's spin.", "A label such as Ru1 counts that element's sites, in the structure's order."], "caution": "Some of these results are doubtful; see the notes after them.", "structure": {"cell": {"a": 4.816, "b": 7.274, "c": 7.887, "alpha": 91.08, "beta": 92.51, "gamma": 105.62}, "sites": [["Rb", "1a", 0, 0, 0], ["Ru", "1b", 0, 0, 0.5], ["Ru", "1e", 0.5, 0.5, 0], ["P", "2i", 0.0281, 0.6189, 0.752], ["P", "2i", 0.3815, 0.7541, 0.311], ["O", "2i", 0.0965, 0.8047, 0.6633], ["O", "2i", 0.1198, 0.3668, 0.0817], ["O", "2i", 0.1879, 0.5471, 0.3618], ["O", "2i", 0.1958, 0.8939, 0.3145], ["O", "2i", 0.3057, 0.5599, 0.7899], ["O", "2i", 0.3665, 0.2035, 0.5607], ["O", "2i", 0.4655, 0.7386, 0.1253]], "relaxed_in": "r²SCAN", "starting_structure": "a guess, made by putting other elements into another crystal's structure, and relaxing or resizing it with learned potentials"}, "values": {"magnetic_order": "antiferromagnetic", "kind_of_order_is_decided_in_this_method": true, "net_moment_μB_per_formula_unit": 0.0, "site_moments_μB": {"Ru1": [0.7, -0.7], "Ru2": [1.03, -1.03], "O2": [0.04, -0.04], "O5": [0.05, -0.05]}, "list_of_orders": [{"order": "spins opposed in none of the Ru1–Ru1 pairs at 4.82 Å, all of the Ru1–Ru2 pairs at 5.34 Å and all of the Ru1–Ru1 pairs at 7.27 Å", "energy_meV_per_magnetic_atom": -3.0}, {"order": "the ground state's order (spins opposed in all of the Ru1–Ru1 pairs at 4.82 Å, all of the Ru1–Ru2 pairs at 5.34 Å and none of the Ru1–Ru1 pairs at 7.27 Å)", "energy_meV_per_magnetic_atom": -2.9}, {"order": "spins opposed in all of the Ru1–Ru1 pairs at 4.82 Å, none of the Ru1–Ru2 pairs at 5.34 Å and all of the Ru1–Ru1 pairs at 7.27 Å", "energy_meV_per_magnetic_atom": -0.1}, {"order": "parallel spins", "energy_meV_per_magnetic_atom": 0}]}, "ground_state": {"method": "r²SCAN", "program": "dft", "energy_above_hull_meV_per_atom": 0}, "notes_on_the_results": {"notes": ["By their coarse meshes of k-points, the list's energies can be several meV off.", "Spins are opposed in all of the Ru1–Ru1 pairs at 4.82 Å and in all of the Ru2–Ru2 pairs at 4.82 Å. The spins form alternating (101) layers, 3.9 Å apart.", "This is the lowest state found from 14 collinear starts. The list's distances and energies, per Ru, are from rougher runs with fewer k-points, on the structure relaxed from parallel spins. With the two compared states relaxed and with the full k-points, this state lies 4.2 meV per Ru below parallel spins. The order that is lowest in the list has no final run to set against this one, so the pattern of the opposed spins is in doubt. The list leaves out further states, from +3.2 up.", "Without a U, the gap in r²SCAN of a compound with moments on an open d shell can be several times too narrow.", "The ground state leaves out spin–orbit coupling, which is strong on Ru, and can change or remove the moments, and with them the order and any gap."]}}